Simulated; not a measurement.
{"series": "Selective deposition: each precursor on a layer of APTES [(3-aminopropyl)triethoxysilane] on amorphous Si₃N₄ with 4.3 NH₂ and 4.3 NH per nm²", "what_changes": "the precursor", "about": "These values are gathered from the members' own records, and the series may have further members that aren't given here. A pair of members is compared in the methods that have both. The methods disagree on it if two put it in opposite orders, each by more than any stated margin, and it's otherwise too close to tell if one is within that margin. Signs are counted likewise. A percentage is null where the mean size is within the margin. Agreement between methods doesn't show that they're right.", "quantities": [{"quantity": "the whole precursor's adsorption energy on the full layer, in eV", "methods_and_checks": ["Plane-wave PAW DFT on slabs in the DFT code. Learned potentials proposed the structures, r²SCAN+rVV10 converged them, and any other method is a single point on those. Energies have no zero-point terms. Each member has the fastest of its searched reactions, by transition-state theory at 250 °C and 10 Pa, so the sort can change along the series. A product can fall back until its by-product leaves, or until a further step uses it up, which is assumed to take a second. An H atom that splits off an arriving molecule on a metal is assumed not to return. The layer is one packing in a small periodic cell, on an ideal slab, and a missing molecule repeats in every cell. A real layer has a range of gaps, and boundaries and dirt, and can spread aside to make room. A co-reactant can also change it, as by hydrolysing a silane's remaining ligands. So these numbers don't say whether a real film grows. No barrier in a layer has been checked against a measurement. Forty cases on layers were searched again, from another seed and with twice the effort. In r²SCAN+rVV10, 76 bound states moved by 0.06 eV on average (5% of the binding), and three were lower by 0.2 to 0.9 eV. 126 reactions' tops moved by 0.15 eV (13% of their mean distance from the gas's level): 12 were lower by 0.2 to 1.3 eV, and 14 higher by 0.2 to 1.0. So the fastest rate at 250 °C moved over a hundredfold on 17 of 75 faces. Both searches share their potentials and their rules for sites, and can miss the same path. These are calculated steps on ideal slabs, and no forecast of whether or where a film grows, even where the methods agree. A rule that we built on such steps called 22 of 50 published cases of selective deposition rightly (44%), where always saying “no selectivity” gets 25."], "members": [{"member": "Hf(NMe₂)₄ [tetrakis(dimethylamido)hafnium]", "r²SCAN+rVV10": -0.95, "rev-vdW-DF2": -0.79, "optB88-vdW": -1.28, "HSE06-D3(BJ)": -0.85, "ωB97M-V": -1.08}, {"member": "HfCl₄ [hafnium tetrachloride]", "r²SCAN+rVV10": -1.85, "rev-vdW-DF2": -1.63, "optB88-vdW": -1.78, "HSE06-D3(BJ)": -2.14, "ωB97M-V": -1.95}, {"member": "Ru(EtCp)₂ [bis(ethylcyclopentadienyl)ruthenium]", "r²SCAN+rVV10": -0.91, "rev-vdW-DF2": -0.78, "optB88-vdW": -1.18, "HSE06-D3(BJ)": -0.9, "ωB97M-V": -1.1}, {"member": "Ru(tmm)(CO)₃ [tricarbonyl(trimethylenemethane)ruthenium]", "r²SCAN+rVV10": -0.77, "rev-vdW-DF2": -0.69, "optB88-vdW": -1.01, "HSE06-D3(BJ)": -0.76, "ωB97M-V": -0.82}], "agreement": {"margin": 0.1, "all methods": {"on_each_member's_sign": {"agree": 4, "disagree": 0}, "on_each_pair's_order": {"agree": 3, "disagree": 0, "too_close_to_tell": 3}}, "rev-vdW-DF2 against r²SCAN+rVV10": {"on_each_member's_sign": {"agree": 4, "disagree": 0}, "on_each_pair's_order": {"agree": 3, "disagree": 0, "too_close_to_tell": 3}, "mean_difference": 0.148, "mean_absolute_difference_as_percent_of_the_mean_size": 13.2, "mean_absolute_difference_in_changes_between_members_as_percent_of_their_mean_size": 13.7}, "optB88-vdW against r²SCAN+rVV10": {"on_each_member's_sign": {"agree": 4, "disagree": 0}, "on_each_pair's_order": {"agree": 5, "disagree": 0, "too_close_to_tell": 1}, "mean_difference": -0.192, "mean_absolute_difference_as_percent_of_the_mean_size": 20.3, "mean_absolute_difference_in_changes_between_members_as_percent_of_their_mean_size": 37.5}, "HSE06-D3(BJ) against r²SCAN+rVV10": {"on_each_member's_sign": {"agree": 4, "disagree": 0}, "on_each_pair's_order": {"agree": 4, "disagree": 0, "too_close_to_tell": 2}, "mean_difference": -0.0425, "mean_absolute_difference_as_percent_of_the_mean_size": 9.2, "mean_absolute_difference_in_changes_between_members_as_percent_of_their_mean_size": 35.7}, "ωB97M-V against r²SCAN+rVV10": {"on_each_member's_sign": {"agree": 4, "disagree": 0}, "on_each_pair's_order": {"agree": 5, "disagree": 0, "too_close_to_tell": 1}, "mean_difference": -0.117, "mean_absolute_difference_as_percent_of_the_mean_size": 10.5, "mean_absolute_difference_in_changes_between_members_as_percent_of_their_mean_size": 13.7}}}, {"quantity": "the energy of the fastest reaction's top on the full layer, from the reactants, in eV", "methods_and_checks": ["Plane-wave PAW DFT on slabs in the DFT code. Learned potentials proposed the structures, r²SCAN+rVV10 converged them, and any other method is a single point on those. Energies have no zero-point terms. Each member has the fastest of its searched reactions, by transition-state theory at 250 °C and 10 Pa, so the sort can change along the series. A product can fall back until its by-product leaves, or until a further step uses it up, which is assumed to take a second. An H atom that splits off an arriving molecule on a metal is assumed not to return. The layer is one packing in a small periodic cell, on an ideal slab, and a missing molecule repeats in every cell. A real layer has a range of gaps, and boundaries and dirt, and can spread aside to make room. A co-reactant can also change it, as by hydrolysing a silane's remaining ligands. So these numbers don't say whether a real film grows. No barrier in a layer has been checked against a measurement. Forty cases on layers were searched again, from another seed and with twice the effort. In r²SCAN+rVV10, 76 bound states moved by 0.06 eV on average (5% of the binding), and three were lower by 0.2 to 0.9 eV. 126 reactions' tops moved by 0.15 eV (13% of their mean distance from the gas's level): 12 were lower by 0.2 to 1.3 eV, and 14 higher by 0.2 to 1.0. So the fastest rate at 250 °C moved over a hundredfold on 17 of 75 faces. Both searches share their potentials and their rules for sites, and can miss the same path. These are calculated steps on ideal slabs, and no forecast of whether or where a film grows, even where the methods agree. A rule that we built on such steps called 22 of 50 published cases of selective deposition rightly (44%), where always saying “no selectivity” gets 25."], "members": [{"member": "Hf(NMe₂)₄ [tetrakis(dimethylamido)hafnium]", "note": "[C₉H₂₁NO₃Si]H* + Hf(NMe₂)₄ → [C₉H₂₁NO₃Si]Hf(NMe₂)₃* + HNMe₂, where the inhibitor's group is in square brackets.", "r²SCAN+rVV10": -0.25, "rev-vdW-DF2": 0.12, "optB88-vdW": -0.34, "HSE06-D3(BJ)": -0.13, "ωB97M-V": -0.41}, {"member": "HfCl₄ [hafnium tetrachloride]", "note": "N–H* + HfCl₄ → N–HfCl₃* + HCl. Somewhere on its path other bonds changed too, or an inhibitor was pushed up.", "r²SCAN+rVV10": -0.39, "rev-vdW-DF2": -0.27, "optB88-vdW": -0.47, "HSE06-D3(BJ)": -0.7, "ωB97M-V": -0.53}, {"member": "Ru(EtCp)₂ [bis(ethylcyclopentadienyl)ruthenium]", "note": "N–H* + Ru(EtCp)₂ → N–Ru(EtCp)* + EtCpH.", "r²SCAN+rVV10": 1.95, "rev-vdW-DF2": 1.99, "optB88-vdW": 1.58, "HSE06-D3(BJ)": 2.09, "ωB97M-V": 2.29}, {"member": "Ru(tmm)(CO)₃ [tricarbonyl(trimethylenemethane)ruthenium]", "note": "Ru(tmm)(CO)₃ → Ru(tmm)(CO)₂* + CO.", "r²SCAN+rVV10": 1.02, "rev-vdW-DF2": 1.09, "optB88-vdW": 0.7, "HSE06-D3(BJ)": 0.99, "ωB97M-V": 0.74}], "agreement": {"margin": 0.1, "all methods": {"on_each_member's_sign": {"agree": 3, "disagree": 1}, "on_each_pair's_order": {"agree": 6, "disagree": 0}}, "rev-vdW-DF2 against r²SCAN+rVV10": {"on_each_member's_sign": {"agree": 3, "disagree": 1}, "on_each_pair's_order": {"agree": 6, "disagree": 0}, "mean_difference": 0.15, "mean_absolute_difference_as_percent_of_the_mean_size": 16.6, "mean_absolute_difference_in_changes_between_members_as_percent_of_their_mean_size": 12.5}, "optB88-vdW against r²SCAN+rVV10": {"on_each_member's_sign": {"agree": 4, "disagree": 0}, "on_each_pair's_order": {"agree": 6, "disagree": 0}, "mean_difference": -0.215, "mean_absolute_difference_as_percent_of_the_mean_size": 23.8, "mean_absolute_difference_in_changes_between_members_as_percent_of_their_mean_size": 13.3}, "HSE06-D3(BJ) against r²SCAN+rVV10": {"on_each_member's_sign": {"agree": 4, "disagree": 0}, "on_each_pair's_order": {"agree": 6, "disagree": 0}, "mean_difference": -0.02, "mean_absolute_difference_as_percent_of_the_mean_size": 16.6, "mean_absolute_difference_in_changes_between_members_as_percent_of_their_mean_size": 18.1}, "ωB97M-V against r²SCAN+rVV10": {"on_each_member's_sign": {"agree": 4, "disagree": 0}, "on_each_pair's_order": {"agree": 6, "disagree": 0}, "mean_difference": -0.06, "mean_absolute_difference_as_percent_of_the_mean_size": 25.5, "mean_absolute_difference_in_changes_between_members_as_percent_of_their_mean_size": 22.7}}}, {"quantity": "the whole precursor's adsorption energy on the layer with one molecule missing, in eV", "methods_and_checks": ["Plane-wave PAW DFT on slabs in the DFT code. Learned potentials proposed the structures, r²SCAN+rVV10 converged them, and any other method is a single point on those. Energies have no zero-point terms. Each member has the fastest of its searched reactions, by transition-state theory at 250 °C and 10 Pa, so the sort can change along the series. A product can fall back until its by-product leaves, or until a further step uses it up, which is assumed to take a second. An H atom that splits off an arriving molecule on a metal is assumed not to return. The layer is one packing in a small periodic cell, on an ideal slab, and a missing molecule repeats in every cell. A real layer has a range of gaps, and boundaries and dirt, and can spread aside to make room. A co-reactant can also change it, as by hydrolysing a silane's remaining ligands. So these numbers don't say whether a real film grows. No barrier in a layer has been checked against a measurement. Forty cases on layers were searched again, from another seed and with twice the effort. In r²SCAN+rVV10, 76 bound states moved by 0.06 eV on average (5% of the binding), and three were lower by 0.2 to 0.9 eV. 126 reactions' tops moved by 0.15 eV (13% of their mean distance from the gas's level): 12 were lower by 0.2 to 1.3 eV, and 14 higher by 0.2 to 1.0. So the fastest rate at 250 °C moved over a hundredfold on 17 of 75 faces. Both searches share their potentials and their rules for sites, and can miss the same path. These are calculated steps on ideal slabs, and no forecast of whether or where a film grows, even where the methods agree. A rule that we built on such steps called 22 of 50 published cases of selective deposition rightly (44%), where always saying “no selectivity” gets 25."], "members": [{"member": "Hf(NMe₂)₄ [tetrakis(dimethylamido)hafnium]", "r²SCAN+rVV10": -1.08, "rev-vdW-DF2": -0.73, "optB88-vdW": -1.21, "HSE06-D3(BJ)": -1.02, "ωB97M-V": -1.31}, {"member": "HfCl₄ [hafnium tetrachloride]", "r²SCAN+rVV10": -2.36, "rev-vdW-DF2": -2.1, "optB88-vdW": -2.35, "HSE06-D3(BJ)": -2.65, "ωB97M-V": -2.6}, {"member": "Ru(EtCp)₂ [bis(ethylcyclopentadienyl)ruthenium]", "r²SCAN+rVV10": -1.2, "rev-vdW-DF2": -1.07, "optB88-vdW": -1.51, "HSE06-D3(BJ)": -1.26, "ωB97M-V": -1.38}, {"member": "Ru(tmm)(CO)₃ [tricarbonyl(trimethylenemethane)ruthenium]", "r²SCAN+rVV10": -0.84, "rev-vdW-DF2": -0.72, "optB88-vdW": -1.06, "HSE06-D3(BJ)": -0.89, "ωB97M-V": -0.91}], "agreement": {"margin": 0.1, "all methods": {"on_each_member's_sign": {"agree": 4, "disagree": 0}, "on_each_pair's_order": {"agree": 4, "disagree": 0, "too_close_to_tell": 2}}, "rev-vdW-DF2 against r²SCAN+rVV10": {"on_each_member's_sign": {"agree": 4, "disagree": 0}, "on_each_pair's_order": {"agree": 5, "disagree": 0, "too_close_to_tell": 1}, "mean_difference": 0.215, "mean_absolute_difference_as_percent_of_the_mean_size": 15.7, "mean_absolute_difference_in_changes_between_members_as_percent_of_their_mean_size": 17.5}, "optB88-vdW against r²SCAN+rVV10": {"on_each_member's_sign": {"agree": 4, "disagree": 0}, "on_each_pair's_order": {"agree": 6, "disagree": 0}, "mean_difference": -0.163, "mean_absolute_difference_as_percent_of_the_mean_size": 12.2, "mean_absolute_difference_in_changes_between_members_as_percent_of_their_mean_size": 22.4}, "HSE06-D3(BJ) against r²SCAN+rVV10": {"on_each_member's_sign": {"agree": 4, "disagree": 0}, "on_each_pair's_order": {"agree": 6, "disagree": 0}, "mean_difference": -0.085, "mean_absolute_difference_as_percent_of_the_mean_size": 8.4, "mean_absolute_difference_in_changes_between_members_as_percent_of_their_mean_size": 22.6}, "ωB97M-V against r²SCAN+rVV10": {"on_each_member's_sign": {"agree": 4, "disagree": 0}, "on_each_pair's_order": {"agree": 5, "disagree": 0, "too_close_to_tell": 1}, "mean_difference": -0.18, "mean_absolute_difference_as_percent_of_the_mean_size": 13.1, "mean_absolute_difference_in_changes_between_members_as_percent_of_their_mean_size": 12.0}}}, {"quantity": "the energy of the fastest reaction's top on the layer with one molecule missing, from the reactants, in eV", "methods_and_checks": ["Plane-wave PAW DFT on slabs in the DFT code. Learned potentials proposed the structures, r²SCAN+rVV10 converged them, and any other method is a single point on those. Energies have no zero-point terms. Each member has the fastest of its searched reactions, by transition-state theory at 250 °C and 10 Pa, so the sort can change along the series. A product can fall back until its by-product leaves, or until a further step uses it up, which is assumed to take a second. An H atom that splits off an arriving molecule on a metal is assumed not to return. The layer is one packing in a small periodic cell, on an ideal slab, and a missing molecule repeats in every cell. A real layer has a range of gaps, and boundaries and dirt, and can spread aside to make room. A co-reactant can also change it, as by hydrolysing a silane's remaining ligands. So these numbers don't say whether a real film grows. No barrier in a layer has been checked against a measurement. Forty cases on layers were searched again, from another seed and with twice the effort. In r²SCAN+rVV10, 76 bound states moved by 0.06 eV on average (5% of the binding), and three were lower by 0.2 to 0.9 eV. 126 reactions' tops moved by 0.15 eV (13% of their mean distance from the gas's level): 12 were lower by 0.2 to 1.3 eV, and 14 higher by 0.2 to 1.0. So the fastest rate at 250 °C moved over a hundredfold on 17 of 75 faces. Both searches share their potentials and their rules for sites, and can miss the same path. These are calculated steps on ideal slabs, and no forecast of whether or where a film grows, even where the methods agree. A rule that we built on such steps called 22 of 50 published cases of selective deposition rightly (44%), where always saying “no selectivity” gets 25."], "members": [{"member": "Hf(NMe₂)₄ [tetrakis(dimethylamido)hafnium]", "note": "N–H* + Hf(NMe₂)₄ → N–Hf(NMe₂)₃* + HNMe₂. Somewhere on its path other bonds changed too, or an inhibitor was pushed up.", "r²SCAN+rVV10": -0.76, "rev-vdW-DF2": -0.46, "optB88-vdW": -0.88, "HSE06-D3(BJ)": -0.74, "ωB97M-V": -0.87}, {"member": "HfCl₄ [hafnium tetrachloride]", "note": "N–H* + HfCl₄ → N–HfCl₃* + HCl.", "r²SCAN+rVV10": -1.61, "rev-vdW-DF2": -1.43, "optB88-vdW": -1.71, "HSE06-D3(BJ)": -1.93, "ωB97M-V": -1.85}, {"member": "Ru(EtCp)₂ [bis(ethylcyclopentadienyl)ruthenium]", "note": "N–H* + Ru(EtCp)₂ → N–Ru(EtCp)* + EtCpH.", "r²SCAN+rVV10": 1.41, "rev-vdW-DF2": 1.4, "optB88-vdW": 0.97, "HSE06-D3(BJ)": 1.52, "ωB97M-V": 1.7}, {"member": "Ru(tmm)(CO)₃ [tricarbonyl(trimethylenemethane)ruthenium]", "note": "Ru(tmm)(CO)₃ → Ru(tmm)(CO)₂* + CO.", "r²SCAN+rVV10": 0.84, "rev-vdW-DF2": 0.91, "optB88-vdW": 0.52, "HSE06-D3(BJ)": 0.85, "ωB97M-V": 0.71}], "agreement": {"margin": 0.1, "all methods": {"on_each_member's_sign": {"agree": 4, "disagree": 0}, "on_each_pair's_order": {"agree": 6, "disagree": 0}}, "rev-vdW-DF2 against r²SCAN+rVV10": {"on_each_member's_sign": {"agree": 4, "disagree": 0}, "on_each_pair's_order": {"agree": 6, "disagree": 0}, "mean_difference": 0.135, "mean_absolute_difference_as_percent_of_the_mean_size": 12.1, "mean_absolute_difference_in_changes_between_members_as_percent_of_their_mean_size": 9.8}, "optB88-vdW against r²SCAN+rVV10": {"on_each_member's_sign": {"agree": 4, "disagree": 0}, "on_each_pair's_order": {"agree": 6, "disagree": 0}, "mean_difference": -0.245, "mean_absolute_difference_as_percent_of_the_mean_size": 21.2, "mean_absolute_difference_in_changes_between_members_as_percent_of_their_mean_size": 11.4}, "HSE06-D3(BJ) against r²SCAN+rVV10": {"on_each_member's_sign": {"agree": 4, "disagree": 0}, "on_each_pair's_order": {"agree": 6, "disagree": 0}, "mean_difference": -0.045, "mean_absolute_difference_as_percent_of_the_mean_size": 10.0, "mean_absolute_difference_in_changes_between_members_as_percent_of_their_mean_size": 12.2}, "ωB97M-V against r²SCAN+rVV10": {"on_each_member's_sign": {"agree": 4, "disagree": 0}, "on_each_pair's_order": {"agree": 6, "disagree": 0}, "mean_difference": -0.0475, "mean_absolute_difference_as_percent_of_the_mean_size": 16.7, "mean_absolute_difference_in_changes_between_members_as_percent_of_their_mean_size": 15.1}}}]}